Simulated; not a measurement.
{"series": "Single impacts of Ar on α-quartz SiO₂(0001) with 9.7 geminal silanols per nm², after 6.3 exchanges per nm² of OH for Cl, along the normal, aimed at a point 0.1 Å from the highest Si atom", "what_changes": "the impact's energy", "about": "These values are gathered from the members' own records, and the series may have further members that aren't given here. A pair of members is compared in the methods that have both. The methods disagree on it if two put it in opposite orders, each by more than any stated margin, and it's otherwise too close to tell if one is within that margin. Signs are counted likewise. A percentage is null where the mean size is within the margin. Agreement between methods doesn't show that they're right.", "quantities": [{"quantity": "the share of its energy that the projectile takes away, in %", "methods_and_checks": ["Each value is from one trajectory of a neutral atom into a slab at rest, by Born–Oppenheimer dynamics in VASP in the functional that is named. It hasn't been checked against measurements. The periodic cells are small, which can change what leaves and the damage. Such cells were tested against much larger ones with Ar, on a learned potential. Where either cell lost an atom off its top, both lost as many in about 70%. The counts of broken bonds differed by 28% of their mean. Bonds are judged by distance."], "members": [{"member": "25 eV", "note": "In r²SCAN: The Ar is reflected, and keeps 0.86 eV (3.4% of its energy). Knocked off the top: HCl (loose before the impact). Once relaxed, atoms of the slab that have moved by over 1 Å: 2 H (the deepest began 0.2 Å beneath the host's top), of which 1 took a like atom's place (1 with no change of bonds, as when a group turns). The furthest move is 1.55 Å. Bonds between its remaining atoms that are broken: none. New ones: none. Its own record lists a doubt.", "r²SCAN": 3.4}, {"member": "50 eV", "note": "In r²SCAN: The Ar is reflected, and keeps 0.38 eV (0.8% of its energy). Knocked off the top: HCl (loose before the impact). Once relaxed, atoms of the slab that have moved by over 1 Å: 2 Si, 1 Cl, 4 O and 1 H (the deepest began 4.2 Å beneath the host's top). The furthest move is 2.01 Å. Bonds between its remaining atoms that are broken: 2 Si–O and 1 Si–Cl. New ones: 2 Si–O and 1 Si–Cl (1.63 to 2.03 Å). Its own record lists a doubt.", "r²SCAN": 0.8}]}, {"quantity": "the projectile's greatest depth beneath the host's highest atom, in Å", "methods_and_checks": ["Each value is from one trajectory of a neutral atom into a slab at rest, by Born–Oppenheimer dynamics in VASP in the functional that is named. It hasn't been checked against measurements."], "members": [{"member": "25 eV", "note": "Its own record lists a doubt.", "r²SCAN": -0.56}, {"member": "50 eV", "note": "Its own record lists a doubt.", "r²SCAN": 0.03}]}, {"quantity": "the greatest kinetic energy of any of the slab's atoms, in eV", "methods_and_checks": ["Each value is from one trajectory of a neutral atom into a slab at rest, by Born–Oppenheimer dynamics in VASP in the functional that is named. It hasn't been checked against measurements."], "members": [{"member": "25 eV", "note": "Its own record lists a doubt.", "r²SCAN": 14.45}, {"member": "50 eV", "note": "Its own record lists a doubt.", "r²SCAN": 22.07}]}, {"quantity": "the potential energy at the step with the greatest force on the projectile, in eV", "methods_and_checks": ["Single points in VASP on structures from one r²SCAN trajectory for each member, counted from the slab at rest and the projectile far away. All the methods share those structures, and what an impact leaves is partly chance, so their agreement doesn't make a jump between members a trend. No such energy has been checked against a measurement."], "members": [{"member": "25 eV", "note": "Its own record lists a doubt.", "r²SCAN": 11.56, "r²SCAN+rVV10": 11.39, "PBEsol": 10.8, "RPBE": 11.93}, {"member": "50 eV", "note": "Its own record lists a doubt.", "r²SCAN": 21.5, "r²SCAN+rVV10": 21.32, "PBEsol": 20.46, "RPBE": 21.96}], "agreement": {"margin": 0.2, "all methods": {"on_each_member's_sign": {"agree": 2, "disagree": 0}, "on_each_pair's_order": {"agree": 1, "disagree": 0}}, "r²SCAN+rVV10 against r²SCAN": {"on_each_member's_sign": {"agree": 2, "disagree": 0}, "on_each_pair's_order": {"agree": 1, "disagree": 0}, "mean_difference": -0.175, "mean_absolute_difference_as_percent_of_the_mean_size": 1.1, "mean_absolute_difference_in_changes_between_members_as_percent_of_their_mean_size": 0.1}, "PBEsol against r²SCAN": {"on_each_member's_sign": {"agree": 2, "disagree": 0}, "on_each_pair's_order": {"agree": 1, "disagree": 0}, "mean_difference": -0.9, "mean_absolute_difference_as_percent_of_the_mean_size": 5.4, "mean_absolute_difference_in_changes_between_members_as_percent_of_their_mean_size": 2.8}, "RPBE against r²SCAN": {"on_each_member's_sign": {"agree": 2, "disagree": 0}, "on_each_pair's_order": {"agree": 1, "disagree": 0}, "mean_difference": 0.415, "mean_absolute_difference_as_percent_of_the_mean_size": 2.5, "mean_absolute_difference_in_changes_between_members_as_percent_of_their_mean_size": 0.9}}}, {"quantity": "the lasting energy of the relaxed slab and of all that left it, in eV", "methods_and_checks": ["Single points in VASP on structures from one r²SCAN trajectory for each member, counted from the slab at rest and the projectile far away. All the methods share those structures, and what an impact leaves is partly chance, so their agreement doesn't make a jump between members a trend. No such energy has been checked against a measurement. The periodic cells are small, which can change what leaves and the damage. Such cells were tested against much larger ones with Ar, on a learned potential. Where either cell lost an atom off its top, both lost as many in about 70%. The counts of broken bonds differed by 28% of their mean. Bonds are judged by distance."], "members": [{"member": "25 eV", "note": "Its own record lists a doubt.", "r²SCAN": 0.23, "r²SCAN+rVV10": 0.35, "PBEsol": 0.32, "RPBE": 0.04}, {"member": "50 eV", "note": "Its own record lists a doubt.", "r²SCAN": 3.44, "r²SCAN+rVV10": 3.58, "PBEsol": 3.25, "RPBE": 3.66}], "agreement": {"margin": 0.3, "all methods": {"on_each_member's_sign": {"agree": 1, "disagree": 0, "too_close_to_tell": 1}, "on_each_pair's_order": {"agree": 1, "disagree": 0}}, "r²SCAN+rVV10 against r²SCAN": {"on_each_member's_sign": {"agree": 1, "disagree": 0, "too_close_to_tell": 1}, "on_each_pair's_order": {"agree": 1, "disagree": 0}, "mean_difference": 0.13, "mean_absolute_difference_as_percent_of_the_mean_size": 7.1, "mean_absolute_difference_in_changes_between_members_as_percent_of_their_mean_size": 0.6}, "PBEsol against r²SCAN": {"on_each_member's_sign": {"agree": 1, "disagree": 0, "too_close_to_tell": 1}, "on_each_pair's_order": {"agree": 1, "disagree": 0}, "mean_difference": -0.05, "mean_absolute_difference_as_percent_of_the_mean_size": 7.6, "mean_absolute_difference_in_changes_between_members_as_percent_of_their_mean_size": 8.7}, "RPBE against r²SCAN": {"on_each_member's_sign": {"agree": 1, "disagree": 0, "too_close_to_tell": 1}, "on_each_pair's_order": {"agree": 1, "disagree": 0}, "mean_difference": 0.015, "mean_absolute_difference_as_percent_of_the_mean_size": 11.2, "mean_absolute_difference_in_changes_between_members_as_percent_of_their_mean_size": 12.8}}}]}